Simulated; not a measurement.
{"series": "incorporation of an adatom, as the crystal changes (dopant: Te; its sublattice: anion sites; face: (110); cover: none)", "what_changes": "the crystal", "about": "These values are gathered from the members' own records, and the series may have further members that aren't given here. A pair of members is compared in the methods that have both. The methods disagree on it if two put it in opposite orders, each by more than any stated margin, and it's otherwise too close to tell if one is within that margin. Signs are counted likewise. A percentage is null where the mean size is within the margin. Agreement between methods doesn't show that they're right.", "quantities": [{"quantity": "the incorporation energy, in eV", "methods_and_checks": ["Plane-wave PAW DFT on slabs in VASP 6.6.1, with no zero-point terms. A learned potential proposed the structures, r²SCAN+rVV10 converged them, and any other method is a single point on those. This sort of energy hasn't been checked against measurements. These checks, and any counts of repeated searches, are from calculations in our DFT code, another code. On our DFT code's structures for 81 cases, VASP's barriers and energies differed from that code's by a mean 0.016 eV in r²SCAN+rVV10 (1.4% of their mean size), by 0.009 eV or less in HSE06-D3(BJ) and RPBE (under 1%), and by 0.031 eV in rev-vdW-DF2 (3%). In the 38 quickest of 64 cases that were repeated whole, r²SCAN+rVV10's values differed by a median 0.013 eV (1%). But three of those searches ended with another path or site, and had values up to fourfold, or 1.5 eV, apart. RPBE has no dispersion term, so can put a state that dispersion binds, as it does a large adsorbed molecule, far too high. The methods' agreement is therefore also counted without it."], "members": [{"member": "AlAs", "r²SCAN+rVV10": 0.03, "HSE06-D3(BJ)": 0.0, "rev-vdW-DF2": 0.05, "RPBE": 0.02}, {"member": "GaP", "r²SCAN+rVV10": 0.26, "HSE06-D3(BJ)": 0.24, "rev-vdW-DF2": 0.22, "RPBE": 0.25}], "agreement": {"margin": 0.03, "all methods but RPBE": {"on_each_member's_sign": {"agree": 1, "disagree": 0, "too_close_to_tell": 1}, "on_each_pair's_order": {"agree": 1, "disagree": 0}}, "all methods": {"on_each_member's_sign": {"agree": 1, "disagree": 0, "too_close_to_tell": 1}, "on_each_pair's_order": {"agree": 1, "disagree": 0}}, "HSE06-D3(BJ) against r²SCAN+rVV10": {"on_each_member's_sign": {"agree": 1, "disagree": 0, "too_close_to_tell": 1}, "on_each_pair's_order": {"agree": 1, "disagree": 0}, "mean_difference": -0.025, "mean_absolute_difference_as_percent_of_the_mean_size": 17.2, "mean_absolute_difference_in_changes_between_members_as_percent_of_their_mean_size": 4.3}, "rev-vdW-DF2 against r²SCAN+rVV10": {"on_each_member's_sign": {"agree": 1, "disagree": 0, "too_close_to_tell": 1}, "on_each_pair's_order": {"agree": 1, "disagree": 0}, "mean_difference": -0.01, "mean_absolute_difference_as_percent_of_the_mean_size": 20.7, "mean_absolute_difference_in_changes_between_members_as_percent_of_their_mean_size": 26.1}, "RPBE against r²SCAN+rVV10": {"on_each_member's_sign": {"agree": 1, "disagree": 0, "too_close_to_tell": 1}, "on_each_pair's_order": {"agree": 1, "disagree": 0}, "mean_difference": -0.01, "mean_absolute_difference_as_percent_of_the_mean_size": 6.9, "mean_absolute_difference_in_changes_between_members_as_percent_of_their_mean_size": 0.0}}}]}